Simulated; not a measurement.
{"series": "Adsorption of the compounds MH4 on bare monoclinic HfO₂(-111), beyond DFT", "what_changes": "the central atom M", "about": "These values are gathered from the members' own records, and the series may have further members that aren't given here. A pair of members is compared in the methods that have both. The methods disagree on it if two put it in opposite orders, each by more than any stated margin, and it's otherwise too close to tell if one is within that margin. Signs are counted likewise. A percentage is null where the mean size is within the margin. Agreement between methods doesn't show that they're right.", "quantities": [{"quantity": "adsorption energy, in eV", "methods_and_checks": ["Plane-wave PAW DFT, with one adsorbate in a periodic slab's cell. A learned potential proposed the poses, r²SCAN+rVV10 relaxed the best, and the other functionals took its lowest structure, which they relaxed again on metals and left as it was elsewhere, so another form may be lower in them. Each value is for the lowest structure found in which the adsorbate stays whole, counted from the clean slab and the free adsorbate, and is negative for binding. A member that reacted in every start, or in effect in its lowest structure, is missing. Reactions weren't searched for and no barrier was calculated, so a member with no remark on a lower product may be only metastable too. Members can also differ in their cell, as each one's coverage shows, and unlike surfaces in their slab's thickness and in how fully they're ended. The methods beyond DFT are single points on r²SCAN+rVV10's structures. The RPA takes the whole slab and PBEsol's orbitals, and rSE adds renormalised single excitations. A CCSD(T)-corrected value is RPA+rSE's on the slab, or failing that r²SCAN+rVV10's, plus CCSD(T)'s difference from it on a capped cluster."], "members": [{"member": "CH4", "note": "0.8 per nm²; H partly bonded to the surface's Hf at 2.59 Å; in RPA+rSE its class is unchecked against measurements", "RPA+rSE": -0.29, "RPA": -0.2, "r²SCAN+rVV10": -0.31, "rev-vdW-DF2": -0.22, "RPBE-D3": -0.22, "HSE06-D3": -0.31, "ωB97M-V": -0.31}, {"member": "SiH4", "note": "0.8 per nm²; Si bonded to the surface's O at 1.73 Å; the search also met a lower product of a reaction, at -0.92 eV in r²SCAN+rVV10; in r²SCAN+rVV10 its class is unchecked against measurements; in RPA+rSE its class is unchecked against measurements", "RPA+rSE": -0.72, "RPA": -0.53, "r²SCAN+rVV10": -0.8, "rev-vdW-DF2": -0.51, "RPBE-D3": -0.36, "HSE06-D3": -0.94, "ωB97M-V": -0.79}], "agreement": {"margin": 0.05, "all methods": {"on_each_member's_sign": {"agree": 2, "disagree": 0}, "on_each_pair's_order": {"agree": 1, "disagree": 0}}, "RPA against RPA+rSE": {"on_each_member's_sign": {"agree": 2, "disagree": 0}, "on_each_pair's_order": {"agree": 1, "disagree": 0}, "mean_difference": 0.14, "mean_absolute_difference_as_percent_of_the_mean_size": 27.7, "mean_absolute_difference_in_changes_between_members_as_percent_of_their_mean_size": 23.3}, "r²SCAN+rVV10 against RPA+rSE": {"on_each_member's_sign": {"agree": 2, "disagree": 0}, "on_each_pair's_order": {"agree": 1, "disagree": 0}, "mean_difference": -0.05, "mean_absolute_difference_as_percent_of_the_mean_size": 9.9, "mean_absolute_difference_in_changes_between_members_as_percent_of_their_mean_size": 14.0}, "rev-vdW-DF2 against RPA+rSE": {"on_each_member's_sign": {"agree": 2, "disagree": 0}, "on_each_pair's_order": {"agree": 1, "disagree": 0}, "mean_difference": 0.14, "mean_absolute_difference_as_percent_of_the_mean_size": 27.7, "mean_absolute_difference_in_changes_between_members_as_percent_of_their_mean_size": 32.6}, "RPBE-D3 against RPA+rSE": {"on_each_member's_sign": {"agree": 2, "disagree": 0}, "on_each_pair's_order": {"agree": 1, "disagree": 0}, "mean_difference": 0.215, "mean_absolute_difference_as_percent_of_the_mean_size": 42.6, "mean_absolute_difference_in_changes_between_members_as_percent_of_their_mean_size": 67.4}, "HSE06-D3 against RPA+rSE": {"on_each_member's_sign": {"agree": 2, "disagree": 0}, "on_each_pair's_order": {"agree": 1, "disagree": 0}, "mean_difference": -0.12, "mean_absolute_difference_as_percent_of_the_mean_size": 23.8, "mean_absolute_difference_in_changes_between_members_as_percent_of_their_mean_size": 46.5}, "ωB97M-V against RPA+rSE": {"on_each_member's_sign": {"agree": 2, "disagree": 0}, "on_each_pair's_order": {"agree": 1, "disagree": 0}, "mean_difference": -0.045, "mean_absolute_difference_as_percent_of_the_mean_size": 8.9, "mean_absolute_difference_in_changes_between_members_as_percent_of_their_mean_size": 11.6}}}]}